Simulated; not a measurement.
{"series": "Local modes of v_In–H_i(-2) across hosts", "what_changes": "the host", "about": "These values are gathered from the members' own records, and the series may have further members that aren't given here. A pair of members is compared in the methods that have both. The methods disagree on it if two put it in opposite orders, each by more than any stated margin, and it's otherwise too close to tell if one is within that margin. Signs are counted likewise. A percentage is null where the mean size is within the margin. Agreement between methods doesn't show that they're right.", "quantities": [{"quantity": "the harmonic wavenumber of the highest local vibrational mode of the defect's light atoms and their neighbours, in cm⁻¹", "methods_and_checks": ["Plane-wave PAW DFT in VASP, by finite displacements, in cells of 64 to 224 sites. Each method relaxes the defect itself, on one fixed lattice. A mode counts as local only outside the host's phonon bands, so a defect with none may still vibrate faster than one whose mode lies in a gap between them. Another method's value is for the mode that is highest in r²SCAN, though it may not be that method's own highest. It's r²SCAN's value times their ratio, which may be from a smaller cell or fewer k-points. A small v is a vacancy. For modes of H, r²SCAN passed a check against 43 measured lines, mostly stretches, in Si, Ge, III–V and II–VI compounds and oxides. Taking the anharmonic fundamental where one is given, it was 3.3% off on average and 12% at worst, and its changes between defects in one host were 15% off, with the right sign in all 61 that were over 3%. Ten of those stretches have only a harmonic value, which was 5% too high on average. With the same anharmonic shifts, HSE06 was about 4% off (mostly too high), PBEsol 6% (mostly too low) and RPBE 3%."], "members": [{"member": "In₀.₅Ga₀.₅As, with In and Ga in alternate (001) planes (the real alloy is mostly random)", "note": "In r²SCAN it lies 706% above the host's phonon bands. The light atom with the largest share is H (99%), which is nearest to As at 1.51 Å.", "r²SCAN": 2154.0, "HSE06": 2158.0, "PBEsol": 1992.0, "RPBE": 2061.0}, {"member": "bixbyite In₂O₃", "note": "In r²SCAN it lies 427% above the host's phonon bands. The light atom with the largest share is H (94%), which is nearest to O at 0.99 Å.", "r²SCAN": 3311.0, "HSE06": 3431.0, "PBEsol": 2949.0, "RPBE": 3048.0}, {"member": "crystalline InGaZnO₄, with Ga and Zn ordered in rows", "note": "In r²SCAN it lies 415% above the host's phonon bands. The light atom with the largest share is H (94%), which is nearest to O at 0.98 Å.", "r²SCAN": 3590.0, "HSE06": 3681.0, "PBEsol": 3460.0, "RPBE": 3522.0}, {"member": "zinc-blende InP", "note": "In r²SCAN it lies 591% above the host's phonon bands. The light atom with the largest share is H (97%), which is nearest to P at 1.42 Å.", "r²SCAN": 2358.0, "HSE06": 2372.0, "PBEsol": 2214.0, "RPBE": 2307.0}], "agreement": {"margin": 10.0, "all methods": {"on_each_member's_sign": {"agree": 4, "disagree": 0}, "on_each_pair's_order": {"agree": 6, "disagree": 0}}, "HSE06 against r²SCAN": {"on_each_member's_sign": {"agree": 4, "disagree": 0}, "on_each_pair's_order": {"agree": 6, "disagree": 0}, "mean_difference": 57.2, "mean_absolute_difference_as_percent_of_the_mean_size": 2.0, "mean_absolute_difference_in_changes_between_members_as_percent_of_their_mean_size": 8.1}, "PBEsol against r²SCAN": {"on_each_member's_sign": {"agree": 4, "disagree": 0}, "on_each_pair's_order": {"agree": 6, "disagree": 0}, "mean_difference": -200.0, "mean_absolute_difference_as_percent_of_the_mean_size": 7.0, "mean_absolute_difference_in_changes_between_members_as_percent_of_their_mean_size": 13.6}, "RPBE against r²SCAN": {"on_each_member's_sign": {"agree": 4, "disagree": 0}, "on_each_pair's_order": {"agree": 6, "disagree": 0}, "mean_difference": -119.0, "mean_absolute_difference_as_percent_of_the_mean_size": 4.2, "mean_absolute_difference_in_changes_between_members_as_percent_of_their_mean_size": 12.6}}}]}